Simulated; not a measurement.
{"formula": "CsGd3CCl6", "space_group": "C2/m", "property": "magnetic ordering temperature, exchange couplings and magnons", "method": {"name": "r²SCAN+rVV10 fit to collinear orders' energies, with a classical Monte Carlo", "program": "The DFT code and UppASD 6.0.2", "known_error": "Our tests had too few crystals with such spins to give its error."}, "notes": ["These values belong to the calculated collinear order, which may well not be the real one, and another order would have others.", "The couplings are from the energies of collinear orders, with the relaxed crystal held. 23 runs were made, in cells of up to 44 atoms. The k-meshes have 18 to 36 points.", "The Curie–Weiss temperature is much rougher than an ordering temperature, and can have the wrong sign where couplings compete.", "A coupling's neighbours are the number of such pairs that an atom of its first site has, on average.", "With the same couplings, quantum spins S would have mean-field and Curie–Weiss temperatures (S + 1)/S times as large as these classical ones.", "The model leaves out the spins' dipolar energy, which matters where they order at a few kelvin.", "An element's sites are numbered as they come in the structure.", "The remaining notes are on the crystal's structure and ground state.", "r²SCAN+rVV10 can choose the wrong magnetic order, or give one to a crystal that really has none."], "caution": "Some of these results are doubtful; see the notes after them.", "values": {"neel_temperature_K": null, "mean_field_temperature_K": null, "curie_weiss_temperature_K": -135, "model_keeps_the_order": null, "magnon_bandwidth_meV": null, "mean_spins_with_what_they_induce_μB": {"Gd3": 7.0, "Gd2": 7.0, "Gd1": 7.0}, "chief_couplings": [{"pair": "Gd3–Gd2", "distance_Å": 3.42, "neighbours": 1, "spins": "opposed", "J_meV": -10.2}, {"pair": "Gd3–Gd1", "distance_Å": 3.77, "neighbours": 2, "spins": "half opposed", "J_meV": -1.3}, {"pair": "Gd2–Gd1", "distance_Å": 3.77, "neighbours": 2, "spins": "half opposed", "J_meV": -1.3}, {"pair": "Gd3–Gd3", "distance_Å": 4.2, "neighbours": 1, "spins": "opposed", "J_meV": -5.9}, {"pair": "Gd3–Gd3", "distance_Å": 4.75, "neighbours": 1, "spins": "opposed", "J_meV": -29.5}, {"pair": "Gd2–Gd2", "distance_Å": 4.76, "neighbours": 1, "spins": "opposed", "J_meV": -38.8}]}, "structure": {"cell": {"a": 8.298, "b": 16.56, "c": 8.479, "beta": 91.87}, "sites": [["Cs", "4g", 0, 0.1585, 0], ["Gd", "4h", 0, 0.3234, 0.5], ["Gd", "4i", 0.2296, 0, 0.585], ["Gd", "4i", 0.4138, 0, 0.2302], ["C", "4h", 0, 0.457, 0.5], ["Cl", "4i", 0.0915, 0, 0.2878], ["Cl", "4i", 0.2895, 0, 0.9055], ["Cl", "8j", 0.1079, 0.3357, 0.8135], ["Cl", "8j", 0.1853, 0.1661, 0.604]], "relaxed_in": "r²SCAN+rVV10", "starting_structure": "a guess, made by putting other elements into another crystal's structure, and relaxing or resizing it with learned potentials"}, "ground_state": {"method": "r²SCAN+rVV10", "program": "dft", "energy_above_hull_meV_per_atom": 0, "magnetic_order": "antiferromagnetic", "kind_of_order_is_decided_in_this_method": false}, "notes_on_the_results": {"notes": ["They are fitted to E = −Σ J e·e over pairs of unit vectors, so a positive J favours parallel spins. There are 16 couplings, out to 6.9 Å, which take in those of longer bonds. Of the couplings, 10 are too small to tell from none, and taken as none. The fit misses the energies by 1.2 meV per spin, where those energies span 35 meV per spin. So large a misfit could hide weak couplings that matter, so the results are rough.", "All of one atom's couplings add up to: Gd3 +45.5, Gd2 +49.0, Gd1 0.00 meV. In such a sum each counts as positive where it favours this order. In the model, parallel spins lie 33 meV per spin above this order, with the structure held.", "Cooled in UppASD, the model ends in a spiral or canted state, 0.02 meV per spin below this order. That gain is 0.1% of the cooled state's energy. In that state the Gd3–Gd1 pairs at 3.77 Å that are parallel in this order have a mean cosine of −0.03, and the Gd2–Gd1 pairs at 3.77 Å that are parallel in this order have a mean cosine of −0.02. The gain is under twice what the fit misses its own energies by, so it doesn't show which state is really lower.", "In a classical Monte Carlo (UppASD) it is disordered even at a twenty-fifth of the 183 K of mean field, so no ordering temperature or magnons are given. Its couplings of over a twentieth of the strongest join the spins only into chains.", "The remaining notes are on the crystal's structure and ground state.", "The crystal's relaxation moved far from the starting structure.", "The crystal's relaxation began in space group P-1 with 22 atoms in the primitive cell, and ended within 0.03 Å of the higher symmetry of space group C2/m.", "The magnetic order is undecided, since the lowest states are too close to rank with confidence.", "At its size, the gap in r²SCAN+rVV10 is typically 20 to 40% too narrow, by our tests, and can be under half the real one."]}, "run_times": {"this_property": ["r²SCAN+rVV10 single point, 23 runs (spin-polarised): from 19 s (22 atoms, 36 k-points) to 53 s (44 atoms, 18 k-points) on 16 vCPUs (Intel Xeon), summing to 14 min.", "UppASD, classical Heisenberg Monte Carlo temperature scan with the model's ground state (6 spins and 13 couplings per cell, supercells of some thousands of spins): 37 s on 16 vCPUs (AMD EPYC).", "Together these used 4.0 vCPU-hours."]}}